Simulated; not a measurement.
{"formula": "LaAu6Al4", "space_group": "P-6m2", "property": "plasma frequency and Fermi velocity", "method": {"name": "r²SCAN", "program": "The DFT code and BoltzTraP2 26.3.1", "known_error": "In our tests on 28 metals, its plasma frequencies missed the measured ones by 13% in the median and were mostly too high, most of all in the magnets Fe and FeSn, at 1.7 and 2.6 times the measured."}, "notes": ["BoltzTraP2 interpolated the bands from 96 irreducible k-points. The sums over the Fermi surface are at 300 K, without spin–orbit coupling. The plasma frequency is Drude's, unscreened. All electrons are taken to have one mean free path λ, which isn't calculated. Correlations that make electrons heavier are left out."], "structure": {"cell": {"a": 7.391, "c": 4.279}, "sites": [["La", "1a", 0, 0, 0], ["Au", "3j", 0.5339, 0.4661, 0], ["Au", "3k", 0.1966, 0.8034, 0.5], ["Al", "1c", "1/3", "2/3", 0], ["Al", "3k", 0.7978, 0.2022, 0.5]], "relaxed_in": "r²SCAN", "starting_structure": "a guess, made by putting other elements into another crystal's structure, and relaxing or resizing it with learned potentials"}, "values": {"plasma_frequency_eV": 4.91, "rms_fermi_velocity_1e5_m_per_s": 6.96, "resistivity_times_mean_free_path_1e-16_ohm_m2": 15.7, "lowest_plasma_frequency_eV": 4.55, "highest_plasma_frequency_eV": 5.56, "resistivity_times_mean_free_path_along_best_axis_1e-16_ohm_m2": 11.6, "resistivity_times_mean_free_path_along_worst_axis_1e-16_ohm_m2": 18.9}, "ground_state": {"method": "r²SCAN", "program": "dft", "energy_above_hull_meV_per_atom": 11, "magnetic_order": "none"}, "notes_on_the_results": {"notes": ["The plasma frequency is 4.55 eV in the ab plane and 5.56 along c, with a root mean square of 4.91. On their own k-mesh, these sums have 0.35 states per eV and atom at the Fermi level.", "The resistivity times λ is 18.9 × 10⁻¹⁶ Ω m² in the ab plane and 11.6 along c, with a harmonic mean of 15.7."]}, "run_times": {"this_property": ["r²SCAN single point with band energies (11 atoms, 243 k-points, bands at 48 k-points): 26 s on 4 vCPUs (AMD EPYC).", "r²SCAN single point with band energies, 2 runs (11 atoms, 243 k-points): 10 s (bands at 96 k-points) and 41 s (bands at 320 k-points) on 16 vCPUs (AMD EPYC).", "BoltzTraP2, band interpolation and Boltzmann transport, 2 runs (11 atoms, 6 bands): 10 s (48 irreducible k-points) and 12 s (96 irreducible k-points) on 4 vCPUs (AMD EPYC).", "Together these used 17 vCPU-minutes."]}}